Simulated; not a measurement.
{"series": "The ideal strength of baddeleyite crystals in tension along [0 1 0]", "what_changes": "the crystal", "about": "These values are gathered from the members' own records, and the series may have further members that aren't given here. A pair of members is compared in the methods that have both. The methods disagree on it if two put it in opposite orders, each by more than any stated margin, and it's otherwise too close to tell if one is within that margin. Signs are counted likewise. A percentage is null where the mean size is within the margin. Agreement between methods doesn't show that they're right.", "quantities": [{"quantity": "the peak stress, in GPa", "methods_and_checks": ["The ideal strength is the first peak of the true stress against the engineering strain, along a path that keeps the cell's periodicity and the symmetry that the load leaves. It is an upper bound for a crystal with no defects, and real ones usually fail far below it. Each functional followed its own path in VASP 6.6.1 (a patched build), but any value of HSE06's is an estimate from a single point. On the cases calculated so far, the main method missed its check against published measurements, most of them taken from abstracts or at second hand: the limit in tension should be at least the strength of the best whiskers, nanowires and sheets, and was 2.4 times that at the median of 31 axes. But it was over 10% below in 5, mostly fcc metals along [1 1 0], whose measurements are themselves doubtful. Over all, the order was right in 84% of the pairs whose measurements differ by over 30%."], "members": [{"member": "baddeleyite ZrO2", "note": "The functionals peak at very different strains, so they may not fail in the same way.", "r2SCAN": 25.4, "PBEsol": 25.2, "RPBE": 13.5, "HSE06": 24.2}, {"member": "baddeleyite HfO2", "r2SCAN": 28.3, "PBEsol": 27.7, "RPBE": 16.6, "HSE06": 26.6}], "agreement": {"margin": 0.2, "all methods": {"on_each_member's_sign": {"agree": 2, "disagree": 0}, "on_each_pair's_order": {"agree": 1, "disagree": 0}}, "PBEsol against r2SCAN": {"on_each_member's_sign": {"agree": 2, "disagree": 0}, "on_each_pair's_order": {"agree": 1, "disagree": 0}, "mean_difference": -0.4, "mean_absolute_difference_as_percent_of_the_mean_size": 1.5, "mean_absolute_difference_in_changes_between_members_as_percent_of_their_mean_size": 13.8}, "RPBE against r2SCAN": {"on_each_member's_sign": {"agree": 2, "disagree": 0}, "on_each_pair's_order": {"agree": 1, "disagree": 0}, "mean_difference": -11.8, "mean_absolute_difference_as_percent_of_the_mean_size": 43.9, "mean_absolute_difference_in_changes_between_members_as_percent_of_their_mean_size": 6.9}, "HSE06 against r2SCAN": {"on_each_member's_sign": {"agree": 2, "disagree": 0}, "on_each_pair's_order": {"agree": 1, "disagree": 0}, "mean_difference": -1.45, "mean_absolute_difference_as_percent_of_the_mean_size": 5.4, "mean_absolute_difference_in_changes_between_members_as_percent_of_their_mean_size": 17.2}}}, {"quantity": "the strain at the peak, in per cent", "methods_and_checks": ["The ideal strength is the first peak of the true stress against the engineering strain, along a path that keeps the cell's periodicity and the symmetry that the load leaves. It is an upper bound for a crystal with no defects, and real ones usually fail far below it. Each functional followed its own path in VASP 6.6.1 (a patched build), but any value of HSE06's is an estimate from a single point. On the cases calculated so far, the main method missed its check against published measurements, most of them taken from abstracts or at second hand: the limit in tension should be at least the strength of the best whiskers, nanowires and sheets, and was 2.4 times that at the median of 31 axes. But it was over 10% below in 5, mostly fcc metals along [1 1 0], whose measurements are themselves doubtful. Over all, the order was right in 84% of the pairs whose measurements differ by over 30%."], "members": [{"member": "baddeleyite ZrO2", "note": "The functionals peak at very different strains, so they may not fail in the same way.", "r2SCAN": 11.2, "PBEsol": 11.2, "RPBE": 6.9}, {"member": "baddeleyite HfO2", "r2SCAN": 10.9, "PBEsol": 11.2, "RPBE": 7.5}], "agreement": {"margin": 2.0, "all methods": {"on_each_member's_sign": {"agree": 2, "disagree": 0}, "on_each_pair's_order": {"agree": 0, "disagree": 0, "too_close_to_tell": 1}}, "PBEsol against r2SCAN": {"on_each_member's_sign": {"agree": 2, "disagree": 0}, "on_each_pair's_order": {"agree": 0, "disagree": 0, "too_close_to_tell": 1}, "mean_difference": 0.15, "mean_absolute_difference_as_percent_of_the_mean_size": 1.4, "mean_absolute_difference_in_changes_between_members_as_percent_of_their_mean_size": null}, "RPBE against r2SCAN": {"on_each_member's_sign": {"agree": 2, "disagree": 0}, "on_each_pair's_order": {"agree": 0, "disagree": 0, "too_close_to_tell": 1}, "mean_difference": -3.85, "mean_absolute_difference_as_percent_of_the_mean_size": 34.8, "mean_absolute_difference_in_changes_between_members_as_percent_of_their_mean_size": null}}}]}